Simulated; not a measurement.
{"material": "Pbca ZnAs(010) on Fm-3m CaF₂(110)", "family": "junctions of semiconductors and insulators", "design": {"substrate": "CaF2", "film": "ZnAs", "fit": 1}, "method": "One abrupt interface between two stoichiometric slabs in vacuum, at 0 K, with the film strained to the substrate. Indices are on the axes of each space group's standard setting. Each crystal was relaxed beforehand in r²SCAN+rVV10 in VASP. The learned potential PET-MAD ranked its faces and endings, and with D3 chose the arrangement, and but for magnetic metals and some other magnets set the film's thinning and inner displacements and each slab's far face, which DFT holds as they are. r²SCAN+rVV10 in our DFT code (PAW, 480 eV, dipole correction) relaxed up to 6 Å on each side of the interface, and the same atoms of each slab alone, for up to three pairs of endings. The values are those of the pair with the highest work of separation less the cost of its two cuts, which is the potential's less what the bare slabs gain in DFT. Band edges are those of the unstrained bulk crystals in HSE06, plus any spin–orbit shift, lined up by the atoms' potentials in each slab's middle, and followed to the interface along any field there. The spin–orbit shifts of ZnAs are from r²SCAN in VASP.", "check_against_measurements": {"summary": "The valence offsets were compared with published measurements on 103 pairs, whatever face was measured, and the conduction offsets on 40, many of them derived from measured gaps. They were 0.91 and 0.93 eV off (root mean square). Half of the valence offsets were within 0.38 eV, but 19 missed by over 1 eV, and the worst by 3.9 eV. Sorted afterwards, those with a face that is said to be made neutral by a partly filled plane, or with a warning of a field, did no better than predicting no change, and those with a gap of over 6 eV were about 1.2 eV off. The work and the dipole are unchecked. About a fifth of the library was added after this comparison: most of its magnets, ordered alloys and semimetals, every crystal of over 24 atoms, and those with Pr, Nd or a noble gas.", "properties": {"valence offset": {"bar": "missed, with a mean error in a change of 0.92 eV, against a bar of 0.35 and 1.76 for predicting no change", "least_change_taken_as_resolved": "0.95 eV"}, "conduction offset": {"bar": "missed, with a mean error in a change of 0.70 eV, against a bar of 0.35 and 1.42 for predicting no change", "least_change_taken_as_resolved": "0.95 eV"}}}, "known_limit": "Our DFT code often warns that a k-mesh, which is shifted off Γ, lacks the crystal's symmetry. For 107 bulk crystals with that warning, the HSE06 gaps were within 0.1 eV of VASP's. Its effect on the slabs is untested.", "warnings": ["Nothing tests how far the two crystals would react in time, or whether this interface could be grown. Other faces, endings or oxygen contents can give very different values."], "caution": "Some of these results are doubtful; see the notes after them.", "substrate": {"formula": "CaF2", "space_group": "Fm-3m", "lattice_lengths_A": [5.427, 5.427, 5.427], "face": "(110)", "cells_in_the_ending": 1, "outer_planes_before_relaxing": "CaF₂, CaF₂ at 1.9 Å", "on_the_relaxed_bare_face": "each element's outermost atom lies at a depth of 0.0 Å for F and 0.2 Å for Ca", "hse06_gap_eV": 9.49, "r2scan_rvv10_gap_without_spin_orbit_coupling_eV": 7.94, "spin_orbit_coupling_included": false, "bare_ionisation_energy_eV": 8.77, "bare_electron_affinity_eV": -0.72}, "film": {"formula": "ZnAs", "space_group": "Pbca", "lattice_lengths_A": [5.661, 7.215, 7.531], "face": "(010)", "cells_in_the_ending": 1, "outer_planes_before_relaxing": "Zn₂, As₂ at 0.3 Å, As₂ at 1.4 Å, Zn₂ at 1.7 Å", "on_the_relaxed_bare_face": "each element's outermost atom lies at a depth of 0.0 Å for As and 0.6 Å for Zn", "note": "The lattice lengths are the unstrained crystal's, and the bare levels the strained film's.", "hse06_gap_eV": 0.91, "r2scan_rvv10_gap_without_spin_orbit_coupling_eV": 0.78, "spin_orbit_coupling_included": true, "bare_ionisation_energy_eV": 4.81, "bare_electron_affinity_eV": 3.9}, "fit": "1 cell of ZnAs(010) on 2 of CaF₂(110), with [100] along [001], in 41.6 Å² and 116 atoms; the film is strained by +1.9% and −4.1% in the plane and +1.1% along its normal", "values": {"valence_offset_eV": 5.43, "conduction_offset_eV": -3.16, "work_of_separation_J_per_m2": 0.49, "shortest_distance_across_A": 2.0, "interface_dipole_eV": 1.46, "alignment": "straddling (type I), with the lower conduction edge in ZnAs and the higher valence edge in ZnAs"}, "standard_errors": {}, "definitions": {"valence_offset_eV": "The film's valence edge less the substrate's.", "conduction_offset_eV": "The film's conduction edge less the substrate's.", "work_of_separation_J_per_m2": "The energy to part the interface into two relaxed slabs, with the film still strained.", "shortest_distance_across_A": "The shortest distance between an atom of the substrate and one of the film.", "interface_dipole_eV": "How far joining raises the film's levels against the substrate's, from where a common vacuum level puts them."}, "search": ["the learned potential PET-MAD, with D3's dispersion, relaxed 32 placings, and has a work of separation of 0.58 J/m² for this one", "CaF₂ ends, before relaxing and in one cell of its face, in CaF₂, CaF₂ at 1.9 Å", "ZnAs ends, before relaxing and in one cell of its face, in Zn₂, As₂ at 0.3 Å, As₂ at 1.4 Å, Zn₂ at 1.7 Å"], "other_endings": [], "bonding": "shortest distance across 2.00 Å (Zn–F, the film's atom first); contacts within 1.17 times their covalent radii and 0.7 Å of both atoms' shortest: Zn–F 2.4 per nm² at 2.00 Å, As–Ca 4.8 per nm² at 3.13–3.30 Å", "structure": {"cell_A": [[0.0, 5.427, 0.0], [-7.675, 0.0, 0.0], [0.0, 0.0, 57.6]], "symbols": "Ca F F Ca F F Ca F F Ca F F Ca F F Ca F F Ca F F Ca F F Ca F F Ca F F Ca F F Ca F F Ca F F Ca F F Ca F F Ca F F Ca F F Ca F F Ca F F Ca F F Zn Zn As As As As Zn Zn Zn Zn As As As As Zn Zn Zn Zn As As As As Zn Zn Zn Zn As As As As Zn Zn Zn Zn As As As As Zn Zn Zn Zn As As As As Zn Zn Zn Zn As As As As Zn Zn", "substrate_atoms": 60, "positions_from_the_learned_potential_A": [[-1.92, 2.71, 7.27], [-3.83, 4.0, 7.09], [-3.83, 1.43, 7.08], [-3.84, 5.43, 8.94], [-1.92, 1.35, 9.04], [-1.92, 4.08, 9.05], [-1.92, 2.71, 10.96], [-3.84, 4.07, 10.93], [-3.84, 1.35, 10.93], [-3.84, 0.0, 12.86], [-1.92, 1.36, 12.86], [-1.92, 4.07, 12.86], [-1.92, 2.71, 14.78], [-3.84, 4.07, 14.78], [-3.84, 1.36, 14.78], [-3.84, 0.0, 16.69], [-1.92, 1.36, 16.69], [-1.92, 4.07, 16.69], [-1.92, 2.71, 18.61], [-3.84, 4.07, 18.61], [-3.84, 1.36, 18.61], [-3.84, 0.01, 20.5], [-1.91, 1.33, 20.53], [-1.92, 4.05, 20.52], [-1.91, 2.66, 22.39], [-3.66, 4.1, 22.58], [-3.86, 1.38, 22.4], [-3.88, 0.1, 24.3], [-1.95, 1.4, 24.32], [-1.78, 4.4, 25.29], [-5.75, 2.71, 7.27], [-7.67, 4.0, 7.09], [-7.67, 1.43, 7.08], [-7.67, 5.43, 8.94], [-5.75, 1.35, 9.04], [-5.75, 4.08, 9.05], [-5.76, 2.71, 10.96], [-7.67, 4.07, 10.93], [-7.67, 1.35, 10.93], [0.0, 0.0, 12.86], [-5.76, 1.36, 12.86], [-5.76, 4.07, 12.86], [-5.76, 2.71, 14.78], [0.0, 4.07, 14.78], [-7.67, 1.36, 14.78], [-7.67, 0.0, 16.69], [-5.76, 1.36, 16.69], [-5.76, 4.07, 16.69], [-5.76, 2.71, 18.61], [-7.67, 4.07, 18.61], [0.0, 1.36, 18.61], [-7.67, 0.0, 20.51], [-5.76, 1.37, 20.54], [-5.75, 4.09, 20.63], [-5.74, 2.78, 22.52], [-0.2, 4.17, 22.58], [-7.63, 1.43, 22.43], [-7.6, 0.2, 24.33], [-5.68, 1.45, 24.38], [-5.79, 4.27, 24.2], [-5.19, 1.84, 49.86], [-7.06, 4.56, 49.85], [-3.44, 3.38, 50.52], [-1.14, 0.66, 50.51], [-4.79, 4.89, 49.14], [-7.46, 2.17, 49.14], [-2.9, 1.38, 48.88], [-1.68, 4.09, 48.88], [-5.21, 3.94, 46.9], [-7.04, 1.24, 46.9], [-3.41, 2.17, 46.6], [-1.17, 4.88, 46.6], [-5.0, 0.67, 45.55], [-7.26, 3.39, 45.54], [-3.18, 4.34, 45.25], [-1.39, 1.61, 45.24], [-5.23, 1.61, 43.28], [-7.02, 4.34, 43.27], [-3.43, 3.4, 42.99], [-1.16, 0.67, 42.98], [-5.0, 4.88, 41.89], [-7.27, 2.17, 41.9], [-3.2, 1.24, 41.6], [-1.41, 3.93, 41.6], [-5.24, 3.93, 39.63], [-7.03, 1.23, 39.63], [-3.43, 2.17, 39.33], [-1.16, 4.87, 39.33], [-5.0, 0.67, 38.25], [-7.26, 3.39, 38.24], [-3.18, 4.34, 37.96], [-1.39, 1.61, 37.95], [-5.23, 1.61, 35.98], [-7.02, 4.34, 35.97], [-3.43, 3.4, 35.69], [-1.16, 0.67, 35.68], [-5.0, 4.88, 34.6], [-7.27, 2.17, 34.6], [-3.2, 1.24, 34.3], [-1.41, 3.93, 34.3], [-5.24, 3.93, 32.33], [-7.03, 1.23, 32.33], [-3.43, 2.17, 32.03], [-1.16, 4.87, 32.04], [-5.02, 0.68, 30.98], [-7.26, 3.39, 30.97], [-3.2, 4.34, 30.67], [-1.38, 1.61, 30.68], [-5.5, 1.56, 28.72], [-6.98, 4.15, 28.63], [-3.55, 3.42, 28.42], [-0.97, 0.64, 28.45], [-5.02, 4.93, 27.19], [-7.31, 2.14, 27.1], [-3.24, 1.03, 27.81], [-1.51, 3.79, 27.12]], "relaxed_positions_A": [[-1.92, 2.71, 7.27], [-3.83, 4.0, 7.09], [-3.83, 1.43, 7.08], [-3.84, 5.43, 8.94], [-1.92, 1.35, 9.04], [-1.92, 4.08, 9.05], [-1.92, 2.71, 10.96], [-3.84, 4.07, 10.93], [-3.84, 1.35, 10.93], [-3.84, 0.0, 12.86], [-1.92, 1.36, 12.86], [-1.92, 4.07, 12.86], [-1.92, 2.71, 14.78], [-3.84, 4.07, 14.78], [-3.84, 1.36, 14.78], [-3.84, 0.0, 16.69], [-1.92, 1.36, 16.69], [-1.92, 4.07, 16.69], [-1.92, 2.71, 18.61], [-3.84, 4.07, 18.61], [-3.84, 1.36, 18.61], [-3.83, 0.01, 20.52], [-1.9, 1.34, 20.52], [-1.92, 4.06, 20.48], [-1.9, 2.68, 22.41], [-3.66, 4.12, 22.53], [-3.85, 1.4, 22.36], [-3.86, 0.1, 24.29], [-1.95, 1.4, 24.26], [-1.82, 4.37, 25.16], [-5.75, 2.71, 7.27], [-7.67, 4.0, 7.09], [-7.67, 1.43, 7.08], [-7.67, 5.43, 8.94], [-5.75, 1.35, 9.04], [-5.75, 4.08, 9.05], [-5.76, 2.71, 10.96], [-7.67, 4.07, 10.93], [-7.67, 1.35, 10.93], [0.0, 0.0, 12.86], [-5.76, 1.36, 12.86], [-5.76, 4.07, 12.86], [-5.76, 2.71, 14.78], [0.0, 4.07, 14.78], [-7.67, 1.36, 14.78], [-7.67, 0.0, 16.69], [-5.76, 1.36, 16.69], [-5.76, 4.07, 16.69], [-5.76, 2.71, 18.61], [-7.67, 4.07, 18.61], [0.0, 1.36, 18.61], [-7.67, 0.01, 20.54], [-5.76, 1.36, 20.5], [-5.75, 4.09, 20.59], [-5.73, 2.78, 22.5], [-0.21, 4.19, 22.54], [-7.62, 1.45, 22.41], [-7.6, 0.21, 24.35], [-5.66, 1.47, 24.33], [-5.79, 4.32, 24.1], [-5.24, 1.84, 49.8], [-7.11, 4.55, 49.8], [-3.49, 3.38, 50.46], [-1.19, 0.66, 50.45], [-4.84, 4.88, 49.08], [-7.51, 2.16, 49.08], [-2.95, 1.38, 48.82], [-1.73, 4.08, 48.82], [-5.26, 3.94, 46.84], [-7.09, 1.23, 46.84], [-3.46, 2.16, 46.54], [-1.22, 4.88, 46.54], [-5.05, 0.66, 45.49], [-7.31, 3.39, 45.48], [-3.23, 4.33, 45.19], [-1.44, 1.6, 45.19], [-5.28, 1.6, 43.22], [-7.07, 4.33, 43.21], [-3.48, 3.39, 42.93], [-1.21, 0.66, 42.92], [-5.05, 4.87, 41.83], [-7.32, 2.16, 41.84], [-3.25, 1.23, 41.54], [-1.46, 3.92, 41.54], [-5.29, 3.93, 39.57], [-7.08, 1.23, 39.57], [-3.48, 2.17, 39.27], [-1.21, 4.87, 39.28], [-5.05, 0.66, 38.19], [-7.31, 3.39, 38.18], [-3.23, 4.33, 37.9], [-1.44, 1.6, 37.89], [-5.28, 1.6, 35.92], [-7.07, 4.33, 35.92], [-3.48, 3.39, 35.63], [-1.21, 0.66, 35.62], [-5.05, 4.87, 34.54], [-7.32, 2.16, 34.54], [-3.25, 1.23, 34.24], [-1.46, 3.92, 34.25], [-5.29, 3.93, 32.28], [-7.08, 1.23, 32.27], [-3.48, 2.17, 31.98], [-1.21, 4.87, 31.98], [-5.06, 0.68, 30.91], [-7.32, 3.38, 30.9], [-3.25, 4.33, 30.62], [-1.44, 1.59, 30.6], [-5.54, 1.57, 28.64], [-7.01, 4.14, 28.56], [-3.59, 3.42, 28.36], [-1.03, 0.62, 28.34], [-5.04, 4.93, 27.13], [-7.36, 2.14, 27.01], [-3.27, 1.07, 27.66], [-1.55, 3.79, 27.05]], "largest_force_eV_per_A": 0.057}, "notes_on_the_results": {"warnings": ["The comparison with measurements had no search of the whole zone, and took every spin–orbit shift from r²SCAN, so it doesn't test how the edges of ZnAs are found here."]}, "run_times": ["structure search with the learned potential PET-MAD and D3 (116 atoms): 225 s on 16 vCPUs (AMD EPYC).", "r²SCAN+rVV10 potentials and edges of a bulk crystal in our DFT code, 2 runs (3 to 16 atoms): 7 to 9 s each on 16 vCPUs (AMD EPYC, Intel Xeon).", "HSE06 band edges of a bulk crystal in our DFT code, 2 runs (3 to 16 atoms): 5 to 13 s each on 16 vCPUs (AMD EPYC, Intel Xeon).", "r²SCAN+rVV10 relaxation of a slab in our DFT code, 3 runs (56 to 116 atoms): 66 to 906 s each on 16 vCPUs (Intel Xeon).", "r²SCAN+rVV10 single point of a slab in our DFT code, 3 runs (56 to 116 atoms): 69 to 185 s each on 16 vCPUs (Intel Xeon).", "HSE06 band edges of CaF₂, at listed points and over the zone, in our DFT code (3 atoms): 7 s on 16 vCPUs (AMD EPYC).", "HSE06 band edges of ZnAs, at listed points and over the zone, in our DFT code (16 atoms): 15 s on 16 vCPUs (AMD EPYC)."]}